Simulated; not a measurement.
{"series": "Thermal ALD from Ir(CH2CHCHCH2)Cp and O2", "what_changes": "the film or its face", "about": "These values are gathered from the members' own records, and the series may have further members that aren't given here. A pair of members is compared in the methods that have both. The methods disagree on it if two put it in opposite orders, each by more than any stated margin, and it's otherwise too close to tell if one is within that margin. Signs are counted likewise. A percentage is null where the mean size is within the margin. Agreement between methods doesn't show that they're right.", "quantities": [{"quantity": "the lowest temperature at which the film grows, limited or not, in K", "methods_and_checks": ["Our own mean-field simulations of thermal ALD on one face of the film, every 25 °C from 50 to 650 °C, with rate constants from plane-wave DFT: rev-vdW-DF2's structures and vibrations, and each functional's single points. Doses are 10 Pa of the precursor for 2 s and 100 Pa of each co-reactant for 10 s. optB88-vdW is close kin to rev-vdW-DF2, and RPBE has no dispersion, which can give a molecule a false barrier to landing. The model has only the film's own surface and buries free carbon only where a quantity says so, so it can miss the decomposition that ends a real window. It assumes that by-products never return, so that an uphill cycle can run, that a dose of Si or B limits itself, and that just one layer of a compound film can react in a cycle, and mixes freely. It also assumes that H and a co-reactant's own species don't crowd the precursor's, though in DFT's layers they do. Many windows rest on that, so a note gives rev-vdW-DF2's value with shared crowding where it differs. Each cycle has its own list of steps, whose choice can change a carbon-bearing precursor's growth hundreds of times, and decide whether there is any. A full layer can jam, since a step's products need their whole size in it, which can give a false lack of growth. Growth can be very sensitive to those sizes: making one residue 7% smaller cut one cycle's a hundredfold, and giving fragments that differ only in H their own sizes, in place of one, moved some onsets by over 200 K, in several functionals alike. Growth counts as the film's where it's near its composition, the precursor doesn't go on depositing with its residues, and no one foreign solid stays favoured, with over one atom a nm² of its foreign elements on the face, through all the doses (in unlimited growth, the precursor's) of the last cycle, or of most of the last ones where they swing. One usually is after some dose, so a real film may be impure. Growth doesn't count as self-limited where a longer dose of the precursor, or of a co-reactant with Al or Zn, was found to raise the deposit steeply, to several layers. All four functionals put every checked deposition from a halide, a carbonyl or RuO4 too far uphill, by about half of its enthalpy's mean size, so a lack of growth, or etching, may be false even where they agree. This model missed our pass mark against published processes (70% of each outcome right, and temperatures within 50 K, better than guessing their median and 75% in order). So did an earlier version, whose cases guided its changes. It ran at its own doses, on flat faces, and is fitted to no case, but wasn't built blind to any. Growth counted, self-limited or not, at any temperature that the paper tried, unless one foreign solid stayed favoured. The figures are rev-vdW-DF2's. Its new cases are too few for a pass. Of 6 processes that grew the metal, it grew it in 3, but all of those are just old cases with one more dose. In 6 that grew an oxide or a nitride, it grew no metal, but nothing else either. For 7 precursors, its temperatures of decomposition were a mean 219 K from the published ones (42% of the absolute temperature; +162 K with its sign), or 120 K (23%; +40 K) if their carbon can become graphite, against 85 K for guessing their median. Many of the published ones are only upper bounds, and one is disputed. On the old cases, which are no test of the changes, it grew the metal in 19 of the 24 that did (RPBE in 4, and rev-vdW-DF2 in 2 if every adsorbate crowds every other), and wrongly in 3 of the 11 that didn't. It was off by 78 K (16%; +58 K) in 18 lowest reported temperatures of growth, against 47 K for guessing, and by 267 K (50%; +255 K) in 8 of decomposition, or 126 K (24%; +37 K) with graphite, against 86 K. Temperatures outside 50 to 650 °C count as those ends, and without graphite 9 of the 15 precursors didn't decompose below 650 °C. Most of the processes that grew the metal burn the ligands of Ru, Rh or Ir, and none confirms the model's growth from a chloride, or of a silicide or an aluminide. The model also missed our pass mark on published processes for Co, Cu, Ni, Pt, W and four nitrides, with no silicide or aluminide among them. They were listed beforehand, but the model was then changed after runs on closely related cycles, and a few weren't calculated. In rev-vdW-DF2 it grew the metal in 13 of 15 that did (7 if every adsorbate crowds every other, and 4 in RPBE), though two of those were only a Cu precursor's own decomposition. The count stayed at 13 until more of nitrogen's steps were added, which made it 14, but that came after these results had been seen, so the gain is no test. It grew the metal in just 2 of 12 more that had been set aside as poorer tests. It grew a conducting nitride in 2 of 10 that did, and only from 450 °C. Of 28 that gave an oxide, another nitride or nothing, it wrongly grew the conductor in 11 (4 with that crowding), and nothing in 14. With O₂ or O₃ as the only co-reactant, all 12 processes of Co, Cu, Ni and W really gave oxides, but it gave the metal in 7. It was off by a mean 122 K (23% of the absolute temperature; +89 K with its sign) in 11 lowest reported temperatures of growth, most of all on the nitrides, against 79 K for guessing their median. In 11 temperatures of decomposition, many only bounds and none on Cu or Ni, it was off by 264 K (51%; +264 K), or 135 K (26%; +84 K) with graphite, against 66 K. Those figures count as 650 °C the 2 that didn't grow below that, and the 7 that didn't decompose (1 with graphite)."], "members": [{"member": "Ir(100)", "note": "None up to 923 K in RPBE. Perhaps lower in rev-vdW-DF2. With shared crowding, 548 K. The cycles already deposit from 323 K in optB88-vdW (solid IrO2), and only the favouring of that solid keeps this from counting. How much of it would form wasn't calculated. At 250 °C rev-vdW-DF2 favours solid C after Ir(CH2CHCHCH2)Cp, by 0.91 eV an atom; and IrO2 after O2, by 0.47 eV an atom. The model keeps such atoms on top, for another dose to remove, so a real film may be less pure, or that solid. Its outcome depends on steps whose tops weren't found. The precursor's carbon has no sink in the model's main runs, so any that stays shuts the face, and limits the growth by assumption. A lack of deposition by the precursor alone, or a window's upper end, is therefore no sign that it's stable. In the other limit, if its carbon can also become graphite with no barrier, which may be too easy, the precursor alone first goes on depositing at 225 °C in rev-vdW-DF2. Only bare C atoms and chains become graphite, so any other fragments can jam the face, and delay that by over 100 K. IrO2 or IrO3 leaves as fast as its vapour pressure in the model allows at 325 to 650 °C in rev-vdW-DF2; 500 to 650 °C in r²SCAN+rVV10; 350 to 650 °C in optB88-vdW. That rate is an upper bound, and the pressure can be several powers of ten off, so any etching, onset or end of growth there is unsure. At 50 °C in optB88-vdW the cycles don't settle, but swing, and their mean is given. Such swings need the model's uniform layer, and may not be real. Up to 400 °C the film is etched as IrO3 in only some functionals (400 °C in rev-vdW-DF2; 50 to 400 °C in RPBE), so that may be their error. At 50 °C that gas's vapour pressure is about 1e-21 Pa in rev-vdW-DF2, 1e-30 Pa in r²SCAN+rVV10, 1e-22 Pa in optB88-vdW and 1e2 Pa in RPBE.", "rev-vdW-DF2": 323.0, "r²SCAN+rVV10": 348.0, "optB88-vdW": 373.0}, {"member": "Ir(111)", "note": "None up to 923 K in RPBE. With shared crowding, none. At 350 °C rev-vdW-DF2 favours solid C after Ir(CH2CHCHCH2)Cp, by 1.20 eV an atom; and IrO2 after O2, by 0.38 eV an atom. The model keeps such atoms on top, for another dose to remove, so a real film may be less pure, or that solid. The precursor's carbon has no sink in the model's main runs, so any that stays shuts the face, and limits the growth by assumption. A lack of deposition by the precursor alone, or a window's upper end, is therefore no sign that it's stable. In the other limit, if its carbon can also become graphite with no barrier, which may be too easy, the precursor alone first goes on depositing at 475 °C in rev-vdW-DF2. Only bare C atoms and chains become graphite, so any other fragments can jam the face, and delay that by over 100 K. IrO2 or IrO3 leaves as fast as its vapour pressure in the model allows at 325 to 650 °C in rev-vdW-DF2; 500 to 650 °C in r²SCAN+rVV10; 325 to 650 °C in optB88-vdW. That rate is an upper bound, and the pressure can be several powers of ten off, so any etching, onset or end of growth there is unsure. Up to 400 °C the film is etched as IrO3 in only some functionals (400 °C in rev-vdW-DF2; 50 to 400 °C in RPBE), so that may be their error. At 50 °C that gas's vapour pressure is about 1e-21 Pa in rev-vdW-DF2, 1e-30 Pa in r²SCAN+rVV10, 1e-22 Pa in optB88-vdW and 1e2 Pa in RPBE.", "rev-vdW-DF2": 573.0, "optB88-vdW": 573.0}, {"member": "Ir(211)", "note": "None up to 923 K in RPBE. With shared crowding, none. At 325 °C rev-vdW-DF2 favours solid C after Ir(CH2CHCHCH2)Cp, by 0.89 eV an atom; and IrO2 after O2, by 0.40 eV an atom. The model keeps such atoms on top, for another dose to remove, so a real film may be less pure, or that solid. In the model all sites are alike, and each fragment and top has the best place that was found, so on this face every site can act as the step's edge, and the terraces have no paths of their own. As the precursor lands, a ligand already lets go of much of its hold on the metal, so its binding includes that, and its first barriers aren't those of the whole molecule. Whether a search finds such a form is partly chance, and can make similar precursors' binding differ by over 2 eV. The precursor's carbon has no sink in the model's main runs, so any that stays shuts the face, and limits the growth by assumption. A lack of deposition by the precursor alone, or a window's upper end, is therefore no sign that it's stable. In the other limit, if its carbon can also become graphite with no barrier, which may be too easy, the precursor alone first goes on depositing at 375 °C in rev-vdW-DF2. Only bare C atoms and chains become graphite, so any other fragments can jam the face, and delay that by over 100 K. IrO2 or IrO3 leaves as fast as its vapour pressure in the model allows at 325 to 650 °C in rev-vdW-DF2; 500 to 650 °C in r²SCAN+rVV10; 325 to 650 °C in optB88-vdW. That rate is an upper bound, and the pressure can be several powers of ten off, so any etching, onset or end of growth there is unsure. Up to 400 °C the film is etched as IrO3 in only some functionals (400 °C in rev-vdW-DF2; 100 to 400 °C in RPBE), so that may be their error. At 100 °C that gas's vapour pressure is about 1e-16 Pa in rev-vdW-DF2, 1e-25 Pa in r²SCAN+rVV10, 1e-17 Pa in optB88-vdW and 1e3 Pa in RPBE. In rev-vdW-DF2 at 100 to 475 °C the cycles leave over 1.5 units of adsorbed oxide on each nm². It's crowded by its footprint, a rough rule on which the growth can depend strongly.", "rev-vdW-DF2": 548.0, "optB88-vdW": 473.0}]}, {"quantity": "the lowest temperature at which the precursor by itself goes on depositing its metal, or a carbide, nitride, oxide or phosphide of it, in K", "methods_and_checks": ["Our own mean-field simulations of thermal ALD on one face of the film, every 25 °C from 50 to 650 °C, with rate constants from plane-wave DFT: rev-vdW-DF2's structures and vibrations, and each functional's single points. Doses are 10 Pa of the precursor for 2 s and 100 Pa of each co-reactant for 10 s. optB88-vdW is close kin to rev-vdW-DF2, and RPBE has no dispersion, which can give a molecule a false barrier to landing. The model has only the film's own surface and buries free carbon only where a quantity says so, so it can miss the decomposition that ends a real window. It assumes that by-products never return, so that an uphill cycle can run, that a dose of Si or B limits itself, and that just one layer of a compound film can react in a cycle, and mixes freely. It also assumes that H and a co-reactant's own species don't crowd the precursor's, though in DFT's layers they do. Many windows rest on that, so a note gives rev-vdW-DF2's value with shared crowding where it differs. Each cycle has its own list of steps, whose choice can change a carbon-bearing precursor's growth hundreds of times, and decide whether there is any. A full layer can jam, since a step's products need their whole size in it, which can give a false lack of growth. Growth can be very sensitive to those sizes: making one residue 7% smaller cut one cycle's a hundredfold, and giving fragments that differ only in H their own sizes, in place of one, moved some onsets by over 200 K, in several functionals alike. Growth counts as the film's where it's near its composition, the precursor doesn't go on depositing with its residues, and no one foreign solid stays favoured, with over one atom a nm² of its foreign elements on the face, through all the doses (in unlimited growth, the precursor's) of the last cycle, or of most of the last ones where they swing. One usually is after some dose, so a real film may be impure. Growth doesn't count as self-limited where a longer dose of the precursor, or of a co-reactant with Al or Zn, was found to raise the deposit steeply, to several layers. All four functionals put every checked deposition from a halide, a carbonyl or RuO4 too far uphill, by about half of its enthalpy's mean size, so a lack of growth, or etching, may be false even where they agree. This model missed our pass mark against published processes (70% of each outcome right, and temperatures within 50 K, better than guessing their median and 75% in order). So did an earlier version, whose cases guided its changes. It ran at its own doses, on flat faces, and is fitted to no case, but wasn't built blind to any. Growth counted, self-limited or not, at any temperature that the paper tried, unless one foreign solid stayed favoured. The figures are rev-vdW-DF2's. Its new cases are too few for a pass. Of 6 processes that grew the metal, it grew it in 3, but all of those are just old cases with one more dose. In 6 that grew an oxide or a nitride, it grew no metal, but nothing else either. For 7 precursors, its temperatures of decomposition were a mean 219 K from the published ones (42% of the absolute temperature; +162 K with its sign), or 120 K (23%; +40 K) if their carbon can become graphite, against 85 K for guessing their median. Many of the published ones are only upper bounds, and one is disputed. On the old cases, which are no test of the changes, it grew the metal in 19 of the 24 that did (RPBE in 4, and rev-vdW-DF2 in 2 if every adsorbate crowds every other), and wrongly in 3 of the 11 that didn't. It was off by 78 K (16%; +58 K) in 18 lowest reported temperatures of growth, against 47 K for guessing, and by 267 K (50%; +255 K) in 8 of decomposition, or 126 K (24%; +37 K) with graphite, against 86 K. Temperatures outside 50 to 650 °C count as those ends, and without graphite 9 of the 15 precursors didn't decompose below 650 °C. Most of the processes that grew the metal burn the ligands of Ru, Rh or Ir, and none confirms the model's growth from a chloride, or of a silicide or an aluminide. The model also missed our pass mark on published processes for Co, Cu, Ni, Pt, W and four nitrides, with no silicide or aluminide among them. They were listed beforehand, but the model was then changed after runs on closely related cycles, and a few weren't calculated. In rev-vdW-DF2 it grew the metal in 13 of 15 that did (7 if every adsorbate crowds every other, and 4 in RPBE), though two of those were only a Cu precursor's own decomposition. The count stayed at 13 until more of nitrogen's steps were added, which made it 14, but that came after these results had been seen, so the gain is no test. It grew the metal in just 2 of 12 more that had been set aside as poorer tests. It grew a conducting nitride in 2 of 10 that did, and only from 450 °C. Of 28 that gave an oxide, another nitride or nothing, it wrongly grew the conductor in 11 (4 with that crowding), and nothing in 14. With O₂ or O₃ as the only co-reactant, all 12 processes of Co, Cu, Ni and W really gave oxides, but it gave the metal in 7. It was off by a mean 122 K (23% of the absolute temperature; +89 K with its sign) in 11 lowest reported temperatures of growth, most of all on the nitrides, against 79 K for guessing their median. In 11 temperatures of decomposition, many only bounds and none on Cu or Ni, it was off by 264 K (51%; +264 K), or 135 K (26%; +84 K) with graphite, against 66 K. Those figures count as 650 °C the 2 that didn't grow below that, and the 7 that didn't decompose (1 with graphite)."], "members": [{"member": "Ir(100)", "note": "No temperature can be given in rev-vdW-DF2, r²SCAN+rVV10 and RPBE. With shared crowding, 798 K. Its outcome depends on steps whose tops weren't found. The precursor's carbon has no sink in the model's main runs, so any that stays shuts the face, and limits the growth by assumption. A lack of deposition by the precursor alone, or a window's upper end, is therefore no sign that it's stable. In the other limit, if its carbon can also become graphite with no barrier, which may be too easy, the precursor alone first goes on depositing at 225 °C in rev-vdW-DF2. Only bare C atoms and chains become graphite, so any other fragments can jam the face, and delay that by over 100 K.", "optB88-vdW": 698.0}, {"member": "Ir(111)", "note": "No temperature can be given in RPBE. With shared crowding, 773 K. The precursor's carbon has no sink in the model's main runs, so any that stays shuts the face, and limits the growth by assumption. A lack of deposition by the precursor alone, or a window's upper end, is therefore no sign that it's stable. In the other limit, if its carbon can also become graphite with no barrier, which may be too easy, the precursor alone first goes on depositing at 475 °C in rev-vdW-DF2. Only bare C atoms and chains become graphite, so any other fragments can jam the face, and delay that by over 100 K.", "rev-vdW-DF2": 848.0, "r²SCAN+rVV10": 873.0, "optB88-vdW": 848.0}, {"member": "Ir(211)", "note": "No temperature can be given in r²SCAN+rVV10 and RPBE. With shared crowding, none. In the model all sites are alike, and each fragment and top has the best place that was found, so on this face every site can act as the step's edge, and the terraces have no paths of their own. As the precursor lands, a ligand already lets go of much of its hold on the metal, so its binding includes that, and its first barriers aren't those of the whole molecule. Whether a search finds such a form is partly chance, and can make similar precursors' binding differ by over 2 eV. The precursor's carbon has no sink in the model's main runs, so any that stays shuts the face, and limits the growth by assumption. A lack of deposition by the precursor alone, or a window's upper end, is therefore no sign that it's stable. In the other limit, if its carbon can also become graphite with no barrier, which may be too easy, the precursor alone first goes on depositing at 375 °C in rev-vdW-DF2. Only bare C atoms and chains become graphite, so any other fragments can jam the face, and delay that by over 100 K.", "rev-vdW-DF2": 898.0, "optB88-vdW": 848.0}], "agreement": {"margin": 25.0, "all methods": {"on_each_member's_sign": {"agree": 2, "disagree": 0}, "on_each_pair's_order": {"agree": 0, "disagree": 0, "too_close_to_tell": 1}}, "rev-vdW-DF2 against optB88-vdW": {"on_each_member's_sign": {"agree": 2, "disagree": 0}, "on_each_pair's_order": {"agree": 0, "disagree": 0, "too_close_to_tell": 1}, "mean_difference": 25.0, "mean_absolute_difference_as_percent_of_the_mean_size": 2.9, "mean_absolute_difference_in_changes_between_members_as_percent_of_their_mean_size": null}}}, {"quantity": "the lowest temperature at which one dose of the precursor by itself leaves a C atom a nm² in broken ligands, in K", "methods_and_checks": ["Our own mean-field simulations of thermal ALD on one face of the film, every 25 °C from 50 to 650 °C, with rate constants from plane-wave DFT: rev-vdW-DF2's structures and vibrations, and each functional's single points. Doses are 10 Pa of the precursor for 2 s and 100 Pa of each co-reactant for 10 s. optB88-vdW is close kin to rev-vdW-DF2, and RPBE has no dispersion, which can give a molecule a false barrier to landing. The model has only the film's own surface and buries free carbon only where a quantity says so, so it can miss the decomposition that ends a real window. It assumes that by-products never return, so that an uphill cycle can run, that a dose of Si or B limits itself, and that just one layer of a compound film can react in a cycle, and mixes freely. It also assumes that H and a co-reactant's own species don't crowd the precursor's, though in DFT's layers they do. Many windows rest on that, so a note gives rev-vdW-DF2's value with shared crowding where it differs. Each cycle has its own list of steps, whose choice can change a carbon-bearing precursor's growth hundreds of times, and decide whether there is any. A full layer can jam, since a step's products need their whole size in it, which can give a false lack of growth. Growth can be very sensitive to those sizes: making one residue 7% smaller cut one cycle's a hundredfold, and giving fragments that differ only in H their own sizes, in place of one, moved some onsets by over 200 K, in several functionals alike. Growth counts as the film's where it's near its composition, the precursor doesn't go on depositing with its residues, and no one foreign solid stays favoured, with over one atom a nm² of its foreign elements on the face, through all the doses (in unlimited growth, the precursor's) of the last cycle, or of most of the last ones where they swing. One usually is after some dose, so a real film may be impure. Growth doesn't count as self-limited where a longer dose of the precursor, or of a co-reactant with Al or Zn, was found to raise the deposit steeply, to several layers. All four functionals put every checked deposition from a halide, a carbonyl or RuO4 too far uphill, by about half of its enthalpy's mean size, so a lack of growth, or etching, may be false even where they agree. This model missed our pass mark against published processes (70% of each outcome right, and temperatures within 50 K, better than guessing their median and 75% in order). So did an earlier version, whose cases guided its changes. It ran at its own doses, on flat faces, and is fitted to no case, but wasn't built blind to any. Growth counted, self-limited or not, at any temperature that the paper tried, unless one foreign solid stayed favoured. The figures are rev-vdW-DF2's. Its new cases are too few for a pass. Of 6 processes that grew the metal, it grew it in 3, but all of those are just old cases with one more dose. In 6 that grew an oxide or a nitride, it grew no metal, but nothing else either. For 7 precursors, its temperatures of decomposition were a mean 219 K from the published ones (42% of the absolute temperature; +162 K with its sign), or 120 K (23%; +40 K) if their carbon can become graphite, against 85 K for guessing their median. Many of the published ones are only upper bounds, and one is disputed. On the old cases, which are no test of the changes, it grew the metal in 19 of the 24 that did (RPBE in 4, and rev-vdW-DF2 in 2 if every adsorbate crowds every other), and wrongly in 3 of the 11 that didn't. It was off by 78 K (16%; +58 K) in 18 lowest reported temperatures of growth, against 47 K for guessing, and by 267 K (50%; +255 K) in 8 of decomposition, or 126 K (24%; +37 K) with graphite, against 86 K. Temperatures outside 50 to 650 °C count as those ends, and without graphite 9 of the 15 precursors didn't decompose below 650 °C. Most of the processes that grew the metal burn the ligands of Ru, Rh or Ir, and none confirms the model's growth from a chloride, or of a silicide or an aluminide. The model also missed our pass mark on published processes for Co, Cu, Ni, Pt, W and four nitrides, with no silicide or aluminide among them. They were listed beforehand, but the model was then changed after runs on closely related cycles, and a few weren't calculated. In rev-vdW-DF2 it grew the metal in 13 of 15 that did (7 if every adsorbate crowds every other, and 4 in RPBE), though two of those were only a Cu precursor's own decomposition. The count stayed at 13 until more of nitrogen's steps were added, which made it 14, but that came after these results had been seen, so the gain is no test. It grew the metal in just 2 of 12 more that had been set aside as poorer tests. It grew a conducting nitride in 2 of 10 that did, and only from 450 °C. Of 28 that gave an oxide, another nitride or nothing, it wrongly grew the conductor in 11 (4 with that crowding), and nothing in 14. With O₂ or O₃ as the only co-reactant, all 12 processes of Co, Cu, Ni and W really gave oxides, but it gave the metal in 7. It was off by a mean 122 K (23% of the absolute temperature; +89 K with its sign) in 11 lowest reported temperatures of growth, most of all on the nitrides, against 79 K for guessing their median. In 11 temperatures of decomposition, many only bounds and none on Cu or Ni, it was off by 264 K (51%; +264 K), or 135 K (26%; +84 K) with graphite, against 66 K. Those figures count as 650 °C the 2 that didn't grow below that, and the 7 that didn't decompose (1 with graphite)."], "members": [{"member": "Ir(100)", "note": "None up to 923 K in RPBE. Perhaps lower in rev-vdW-DF2, r²SCAN+rVV10 and optB88-vdW. Its outcome depends on steps whose tops weren't found. The precursor's carbon has no sink in the model's main runs, so any that stays shuts the face, and limits the growth by assumption. A lack of deposition by the precursor alone, or a window's upper end, is therefore no sign that it's stable. In the other limit, if its carbon can also become graphite with no barrier, which may be too easy, the precursor alone first goes on depositing at 225 °C in rev-vdW-DF2. Only bare C atoms and chains become graphite, so any other fragments can jam the face, and delay that by over 100 K.", "rev-vdW-DF2": 323.0, "r²SCAN+rVV10": 323.0, "optB88-vdW": 323.0}, {"member": "Ir(111)", "note": "None up to 923 K in RPBE. Perhaps lower in rev-vdW-DF2, r²SCAN+rVV10 and optB88-vdW. The precursor's carbon has no sink in the model's main runs, so any that stays shuts the face, and limits the growth by assumption. A lack of deposition by the precursor alone, or a window's upper end, is therefore no sign that it's stable. In the other limit, if its carbon can also become graphite with no barrier, which may be too easy, the precursor alone first goes on depositing at 475 °C in rev-vdW-DF2. Only bare C atoms and chains become graphite, so any other fragments can jam the face, and delay that by over 100 K.", "rev-vdW-DF2": 323.0, "r²SCAN+rVV10": 323.0, "optB88-vdW": 323.0}, {"member": "Ir(211)", "note": "Perhaps lower in rev-vdW-DF2, r²SCAN+rVV10, optB88-vdW and RPBE. In the model all sites are alike, and each fragment and top has the best place that was found, so on this face every site can act as the step's edge, and the terraces have no paths of their own. As the precursor lands, a ligand already lets go of much of its hold on the metal, so its binding includes that, and its first barriers aren't those of the whole molecule. Whether a search finds such a form is partly chance, and can make similar precursors' binding differ by over 2 eV. The precursor's carbon has no sink in the model's main runs, so any that stays shuts the face, and limits the growth by assumption. A lack of deposition by the precursor alone, or a window's upper end, is therefore no sign that it's stable. In the other limit, if its carbon can also become graphite with no barrier, which may be too easy, the precursor alone first goes on depositing at 375 °C in rev-vdW-DF2. Only bare C atoms and chains become graphite, so any other fragments can jam the face, and delay that by over 100 K.", "rev-vdW-DF2": 323.0, "r²SCAN+rVV10": 323.0, "optB88-vdW": 323.0, "RPBE": 323.0}], "agreement": {"margin": 25.0, "all methods but RPBE": {"on_each_member's_sign": {"agree": 3, "disagree": 0}, "on_each_pair's_order": {"agree": 0, "disagree": 0, "too_close_to_tell": 3}}, "all methods": {"on_each_member's_sign": {"agree": 3, "disagree": 0}, "on_each_pair's_order": {"agree": 0, "disagree": 0, "too_close_to_tell": 3}}, "r²SCAN+rVV10 against rev-vdW-DF2": {"on_each_member's_sign": {"agree": 3, "disagree": 0}, "on_each_pair's_order": {"agree": 0, "disagree": 0, "too_close_to_tell": 3}, "mean_difference": 0.0, "mean_absolute_difference_as_percent_of_the_mean_size": 0.0, "mean_absolute_difference_in_changes_between_members_as_percent_of_their_mean_size": null}, "optB88-vdW against rev-vdW-DF2": {"on_each_member's_sign": {"agree": 3, "disagree": 0}, "on_each_pair's_order": {"agree": 0, "disagree": 0, "too_close_to_tell": 3}, "mean_difference": 0.0, "mean_absolute_difference_as_percent_of_the_mean_size": 0.0, "mean_absolute_difference_in_changes_between_members_as_percent_of_their_mean_size": null}}}, {"quantity": "the lowest temperature at which the precursor by itself goes on depositing if its carbon can also become graphite with no barrier, in K", "methods_and_checks": ["Our own mean-field simulations of thermal ALD on one face of the film, every 25 °C from 50 to 650 °C, with rate constants from plane-wave DFT: rev-vdW-DF2's structures and vibrations, and each functional's single points. Doses are 10 Pa of the precursor for 2 s and 100 Pa of each co-reactant for 10 s. optB88-vdW is close kin to rev-vdW-DF2, and RPBE has no dispersion, which can give a molecule a false barrier to landing. The model has only the film's own surface and buries free carbon only where a quantity says so, so it can miss the decomposition that ends a real window. It assumes that by-products never return, so that an uphill cycle can run, that a dose of Si or B limits itself, and that just one layer of a compound film can react in a cycle, and mixes freely. It also assumes that H and a co-reactant's own species don't crowd the precursor's, though in DFT's layers they do. Many windows rest on that, so a note gives rev-vdW-DF2's value with shared crowding where it differs. Each cycle has its own list of steps, whose choice can change a carbon-bearing precursor's growth hundreds of times, and decide whether there is any. A full layer can jam, since a step's products need their whole size in it, which can give a false lack of growth. Growth can be very sensitive to those sizes: making one residue 7% smaller cut one cycle's a hundredfold, and giving fragments that differ only in H their own sizes, in place of one, moved some onsets by over 200 K, in several functionals alike. Growth counts as the film's where it's near its composition, the precursor doesn't go on depositing with its residues, and no one foreign solid stays favoured, with over one atom a nm² of its foreign elements on the face, through all the doses (in unlimited growth, the precursor's) of the last cycle, or of most of the last ones where they swing. One usually is after some dose, so a real film may be impure. Growth doesn't count as self-limited where a longer dose of the precursor, or of a co-reactant with Al or Zn, was found to raise the deposit steeply, to several layers. All four functionals put every checked deposition from a halide, a carbonyl or RuO4 too far uphill, by about half of its enthalpy's mean size, so a lack of growth, or etching, may be false even where they agree. This model missed our pass mark against published processes (70% of each outcome right, and temperatures within 50 K, better than guessing their median and 75% in order). So did an earlier version, whose cases guided its changes. It ran at its own doses, on flat faces, and is fitted to no case, but wasn't built blind to any. Growth counted, self-limited or not, at any temperature that the paper tried, unless one foreign solid stayed favoured. The figures are rev-vdW-DF2's. Its new cases are too few for a pass. Of 6 processes that grew the metal, it grew it in 3, but all of those are just old cases with one more dose. In 6 that grew an oxide or a nitride, it grew no metal, but nothing else either. For 7 precursors, its temperatures of decomposition were a mean 219 K from the published ones (42% of the absolute temperature; +162 K with its sign), or 120 K (23%; +40 K) if their carbon can become graphite, against 85 K for guessing their median. Many of the published ones are only upper bounds, and one is disputed. On the old cases, which are no test of the changes, it grew the metal in 19 of the 24 that did (RPBE in 4, and rev-vdW-DF2 in 2 if every adsorbate crowds every other), and wrongly in 3 of the 11 that didn't. It was off by 78 K (16%; +58 K) in 18 lowest reported temperatures of growth, against 47 K for guessing, and by 267 K (50%; +255 K) in 8 of decomposition, or 126 K (24%; +37 K) with graphite, against 86 K. Temperatures outside 50 to 650 °C count as those ends, and without graphite 9 of the 15 precursors didn't decompose below 650 °C. Most of the processes that grew the metal burn the ligands of Ru, Rh or Ir, and none confirms the model's growth from a chloride, or of a silicide or an aluminide. The model also missed our pass mark on published processes for Co, Cu, Ni, Pt, W and four nitrides, with no silicide or aluminide among them. They were listed beforehand, but the model was then changed after runs on closely related cycles, and a few weren't calculated. In rev-vdW-DF2 it grew the metal in 13 of 15 that did (7 if every adsorbate crowds every other, and 4 in RPBE), though two of those were only a Cu precursor's own decomposition. The count stayed at 13 until more of nitrogen's steps were added, which made it 14, but that came after these results had been seen, so the gain is no test. It grew the metal in just 2 of 12 more that had been set aside as poorer tests. It grew a conducting nitride in 2 of 10 that did, and only from 450 °C. Of 28 that gave an oxide, another nitride or nothing, it wrongly grew the conductor in 11 (4 with that crowding), and nothing in 14. With O₂ or O₃ as the only co-reactant, all 12 processes of Co, Cu, Ni and W really gave oxides, but it gave the metal in 7. It was off by a mean 122 K (23% of the absolute temperature; +89 K with its sign) in 11 lowest reported temperatures of growth, most of all on the nitrides, against 79 K for guessing their median. In 11 temperatures of decomposition, many only bounds and none on Cu or Ni, it was off by 264 K (51%; +264 K), or 135 K (26%; +84 K) with graphite, against 66 K. Those figures count as 650 °C the 2 that didn't grow below that, and the 7 that didn't decompose (1 with graphite)."], "members": [{"member": "Ir(100)", "note": "No temperature can be given in RPBE. With shared crowding, 523 K. Its outcome depends on steps whose tops weren't found. The precursor's carbon has no sink in the model's main runs, so any that stays shuts the face, and limits the growth by assumption. A lack of deposition by the precursor alone, or a window's upper end, is therefore no sign that it's stable. In the other limit, if its carbon can also become graphite with no barrier, which may be too easy, the precursor alone first goes on depositing at 225 °C in rev-vdW-DF2. Only bare C atoms and chains become graphite, so any other fragments can jam the face, and delay that by over 100 K.", "rev-vdW-DF2": 498.0, "optB88-vdW": 523.0}, {"member": "Ir(111)", "note": "No temperature can be given in RPBE. With shared crowding, 723 K. The precursor's carbon has no sink in the model's main runs, so any that stays shuts the face, and limits the growth by assumption. A lack of deposition by the precursor alone, or a window's upper end, is therefore no sign that it's stable. In the other limit, if its carbon can also become graphite with no barrier, which may be too easy, the precursor alone first goes on depositing at 475 °C in rev-vdW-DF2. Only bare C atoms and chains become graphite, so any other fragments can jam the face, and delay that by over 100 K.", "rev-vdW-DF2": 748.0, "r²SCAN+rVV10": 773.0, "optB88-vdW": 748.0}, {"member": "Ir(211)", "note": "In the model all sites are alike, and each fragment and top has the best place that was found, so on this face every site can act as the step's edge, and the terraces have no paths of their own. As the precursor lands, a ligand already lets go of much of its hold on the metal, so its binding includes that, and its first barriers aren't those of the whole molecule. Whether a search finds such a form is partly chance, and can make similar precursors' binding differ by over 2 eV. The precursor's carbon has no sink in the model's main runs, so any that stays shuts the face, and limits the growth by assumption. A lack of deposition by the precursor alone, or a window's upper end, is therefore no sign that it's stable. In the other limit, if its carbon can also become graphite with no barrier, which may be too easy, the precursor alone first goes on depositing at 375 °C in rev-vdW-DF2. Only bare C atoms and chains become graphite, so any other fragments can jam the face, and delay that by over 100 K.", "rev-vdW-DF2": 648.0, "r²SCAN+rVV10": 673.0, "optB88-vdW": 623.0, "RPBE": 548.0}]}, {"quantity": "the width of the film's window of self-limited growth up to 400 °C, in K (25 for each temperature in it)", "methods_and_checks": ["Our own mean-field simulations of thermal ALD on one face of the film, every 25 °C from 50 to 650 °C, with rate constants from plane-wave DFT: rev-vdW-DF2's structures and vibrations, and each functional's single points. Doses are 10 Pa of the precursor for 2 s and 100 Pa of each co-reactant for 10 s. optB88-vdW is close kin to rev-vdW-DF2, and RPBE has no dispersion, which can give a molecule a false barrier to landing. The model has only the film's own surface and buries free carbon only where a quantity says so, so it can miss the decomposition that ends a real window. It assumes that by-products never return, so that an uphill cycle can run, that a dose of Si or B limits itself, and that just one layer of a compound film can react in a cycle, and mixes freely. It also assumes that H and a co-reactant's own species don't crowd the precursor's, though in DFT's layers they do. Many windows rest on that, so a note gives rev-vdW-DF2's value with shared crowding where it differs. Each cycle has its own list of steps, whose choice can change a carbon-bearing precursor's growth hundreds of times, and decide whether there is any. A full layer can jam, since a step's products need their whole size in it, which can give a false lack of growth. Growth can be very sensitive to those sizes: making one residue 7% smaller cut one cycle's a hundredfold, and giving fragments that differ only in H their own sizes, in place of one, moved some onsets by over 200 K, in several functionals alike. Growth counts as the film's where it's near its composition, the precursor doesn't go on depositing with its residues, and no one foreign solid stays favoured, with over one atom a nm² of its foreign elements on the face, through all the doses (in unlimited growth, the precursor's) of the last cycle, or of most of the last ones where they swing. One usually is after some dose, so a real film may be impure. Growth doesn't count as self-limited where a longer dose of the precursor, or of a co-reactant with Al or Zn, was found to raise the deposit steeply, to several layers. All four functionals put every checked deposition from a halide, a carbonyl or RuO4 too far uphill, by about half of its enthalpy's mean size, so a lack of growth, or etching, may be false even where they agree. This model missed our pass mark against published processes (70% of each outcome right, and temperatures within 50 K, better than guessing their median and 75% in order). So did an earlier version, whose cases guided its changes. It ran at its own doses, on flat faces, and is fitted to no case, but wasn't built blind to any. Growth counted, self-limited or not, at any temperature that the paper tried, unless one foreign solid stayed favoured. The figures are rev-vdW-DF2's. Its new cases are too few for a pass. Of 6 processes that grew the metal, it grew it in 3, but all of those are just old cases with one more dose. In 6 that grew an oxide or a nitride, it grew no metal, but nothing else either. For 7 precursors, its temperatures of decomposition were a mean 219 K from the published ones (42% of the absolute temperature; +162 K with its sign), or 120 K (23%; +40 K) if their carbon can become graphite, against 85 K for guessing their median. Many of the published ones are only upper bounds, and one is disputed. On the old cases, which are no test of the changes, it grew the metal in 19 of the 24 that did (RPBE in 4, and rev-vdW-DF2 in 2 if every adsorbate crowds every other), and wrongly in 3 of the 11 that didn't. It was off by 78 K (16%; +58 K) in 18 lowest reported temperatures of growth, against 47 K for guessing, and by 267 K (50%; +255 K) in 8 of decomposition, or 126 K (24%; +37 K) with graphite, against 86 K. Temperatures outside 50 to 650 °C count as those ends, and without graphite 9 of the 15 precursors didn't decompose below 650 °C. Most of the processes that grew the metal burn the ligands of Ru, Rh or Ir, and none confirms the model's growth from a chloride, or of a silicide or an aluminide. The model also missed our pass mark on published processes for Co, Cu, Ni, Pt, W and four nitrides, with no silicide or aluminide among them. They were listed beforehand, but the model was then changed after runs on closely related cycles, and a few weren't calculated. In rev-vdW-DF2 it grew the metal in 13 of 15 that did (7 if every adsorbate crowds every other, and 4 in RPBE), though two of those were only a Cu precursor's own decomposition. The count stayed at 13 until more of nitrogen's steps were added, which made it 14, but that came after these results had been seen, so the gain is no test. It grew the metal in just 2 of 12 more that had been set aside as poorer tests. It grew a conducting nitride in 2 of 10 that did, and only from 450 °C. Of 28 that gave an oxide, another nitride or nothing, it wrongly grew the conductor in 11 (4 with that crowding), and nothing in 14. With O₂ or O₃ as the only co-reactant, all 12 processes of Co, Cu, Ni and W really gave oxides, but it gave the metal in 7. It was off by a mean 122 K (23% of the absolute temperature; +89 K with its sign) in 11 lowest reported temperatures of growth, most of all on the nitrides, against 79 K for guessing their median. In 11 temperatures of decomposition, many only bounds and none on Cu or Ni, it was off by 264 K (51%; +264 K), or 135 K (26%; +84 K) with graphite, against 66 K. Those figures count as 650 °C the 2 that didn't grow below that, and the 7 that didn't decompose (1 with graphite)."], "members": [{"member": "Ir(100)", "note": "With shared crowding, 125 K. The precursor's own deposition leaves 175 K of rev-vdW-DF2's window if its carbon can also become graphite with no barrier. At 250 °C rev-vdW-DF2 favours solid C after Ir(CH2CHCHCH2)Cp, by 0.91 eV an atom; and IrO2 after O2, by 0.47 eV an atom. The model keeps such atoms on top, for another dose to remove, so a real film may be less pure, or that solid. Its outcome depends on steps whose tops weren't found. The precursor's carbon has no sink in the model's main runs, so any that stays shuts the face, and limits the growth by assumption. A lack of deposition by the precursor alone, or a window's upper end, is therefore no sign that it's stable. In the other limit, if its carbon can also become graphite with no barrier, which may be too easy, the precursor alone first goes on depositing at 225 °C in rev-vdW-DF2. Only bare C atoms and chains become graphite, so any other fragments can jam the face, and delay that by over 100 K. IrO2 or IrO3 leaves as fast as its vapour pressure in the model allows at 325 to 650 °C in rev-vdW-DF2; 500 to 650 °C in r²SCAN+rVV10; 350 to 650 °C in optB88-vdW. That rate is an upper bound, and the pressure can be several powers of ten off, so any etching, onset or end of growth there is unsure. At 50 °C in optB88-vdW the cycles don't settle, but swing, and their mean is given. Such swings need the model's uniform layer, and may not be real. Up to 400 °C the film is etched as IrO3 in only some functionals (400 °C in rev-vdW-DF2; 50 to 400 °C in RPBE), so that may be their error. At 50 °C that gas's vapour pressure is about 1e-21 Pa in rev-vdW-DF2, 1e-30 Pa in r²SCAN+rVV10, 1e-22 Pa in optB88-vdW and 1e2 Pa in RPBE.", "rev-vdW-DF2": 300.0, "r²SCAN+rVV10": 275.0, "optB88-vdW": 300.0, "RPBE": 0.0}, {"member": "Ir(111)", "note": "With shared crowding, 0 K. At 350 °C rev-vdW-DF2 favours solid C after Ir(CH2CHCHCH2)Cp, by 1.20 eV an atom; and IrO2 after O2, by 0.38 eV an atom. The model keeps such atoms on top, for another dose to remove, so a real film may be less pure, or that solid. The precursor's carbon has no sink in the model's main runs, so any that stays shuts the face, and limits the growth by assumption. A lack of deposition by the precursor alone, or a window's upper end, is therefore no sign that it's stable. In the other limit, if its carbon can also become graphite with no barrier, which may be too easy, the precursor alone first goes on depositing at 475 °C in rev-vdW-DF2. Only bare C atoms and chains become graphite, so any other fragments can jam the face, and delay that by over 100 K. IrO2 or IrO3 leaves as fast as its vapour pressure in the model allows at 325 to 650 °C in rev-vdW-DF2; 500 to 650 °C in r²SCAN+rVV10; 325 to 650 °C in optB88-vdW. That rate is an upper bound, and the pressure can be several powers of ten off, so any etching, onset or end of growth there is unsure. Up to 400 °C the film is etched as IrO3 in only some functionals (400 °C in rev-vdW-DF2; 50 to 400 °C in RPBE), so that may be their error. At 50 °C that gas's vapour pressure is about 1e-21 Pa in rev-vdW-DF2, 1e-30 Pa in r²SCAN+rVV10, 1e-22 Pa in optB88-vdW and 1e2 Pa in RPBE.", "rev-vdW-DF2": 100.0, "r²SCAN+rVV10": 100.0, "optB88-vdW": 100.0, "RPBE": 0.0}, {"member": "Ir(211)", "note": "With shared crowding, 0 K. The precursor's own deposition leaves 100 K of rev-vdW-DF2's window if its carbon can also become graphite with no barrier. At 325 °C rev-vdW-DF2 favours solid C after Ir(CH2CHCHCH2)Cp, by 0.89 eV an atom; and IrO2 after O2, by 0.40 eV an atom. The model keeps such atoms on top, for another dose to remove, so a real film may be less pure, or that solid. In the model all sites are alike, and each fragment and top has the best place that was found, so on this face every site can act as the step's edge, and the terraces have no paths of their own. As the precursor lands, a ligand already lets go of much of its hold on the metal, so its binding includes that, and its first barriers aren't those of the whole molecule. Whether a search finds such a form is partly chance, and can make similar precursors' binding differ by over 2 eV. The precursor's carbon has no sink in the model's main runs, so any that stays shuts the face, and limits the growth by assumption. A lack of deposition by the precursor alone, or a window's upper end, is therefore no sign that it's stable. In the other limit, if its carbon can also become graphite with no barrier, which may be too easy, the precursor alone first goes on depositing at 375 °C in rev-vdW-DF2. Only bare C atoms and chains become graphite, so any other fragments can jam the face, and delay that by over 100 K. IrO2 or IrO3 leaves as fast as its vapour pressure in the model allows at 325 to 650 °C in rev-vdW-DF2; 500 to 650 °C in r²SCAN+rVV10; 325 to 650 °C in optB88-vdW. That rate is an upper bound, and the pressure can be several powers of ten off, so any etching, onset or end of growth there is unsure. Up to 400 °C the film is etched as IrO3 in only some functionals (400 °C in rev-vdW-DF2; 100 to 400 °C in RPBE), so that may be their error. At 100 °C that gas's vapour pressure is about 1e-16 Pa in rev-vdW-DF2, 1e-25 Pa in r²SCAN+rVV10, 1e-17 Pa in optB88-vdW and 1e3 Pa in RPBE. In rev-vdW-DF2 at 100 to 475 °C the cycles leave over 1.5 units of adsorbed oxide on each nm². It's crowded by its footprint, a rough rule on which the growth can depend strongly.", "rev-vdW-DF2": 125.0, "r²SCAN+rVV10": 100.0, "optB88-vdW": 225.0, "RPBE": 0.0}], "agreement": {"margin": 25.0, "all methods but RPBE": {"on_each_member's_sign": {"agree": 3, "disagree": 0}, "on_each_pair's_order": {"agree": 2, "disagree": 0, "too_close_to_tell": 1}}, "all methods": {"on_each_member's_sign": {"agree": 0, "disagree": 0, "too_close_to_tell": 3}, "on_each_pair's_order": {"agree": 0, "disagree": 0, "too_close_to_tell": 3}}, "r²SCAN+rVV10 against rev-vdW-DF2": {"on_each_member's_sign": {"agree": 3, "disagree": 0}, "on_each_pair's_order": {"agree": 2, "disagree": 0, "too_close_to_tell": 1}, "mean_difference": -16.7, "mean_absolute_difference_as_percent_of_the_mean_size": 9.5, "mean_absolute_difference_in_changes_between_members_as_percent_of_their_mean_size": 12.5}, "optB88-vdW against rev-vdW-DF2": {"on_each_member's_sign": {"agree": 3, "disagree": 0}, "on_each_pair's_order": {"agree": 2, "disagree": 0, "too_close_to_tell": 1}, "mean_difference": 33.3, "mean_absolute_difference_as_percent_of_the_mean_size": 19.0, "mean_absolute_difference_in_changes_between_members_as_percent_of_their_mean_size": 50.0}, "RPBE against rev-vdW-DF2": {"on_each_member's_sign": {"agree": 0, "disagree": 0, "too_close_to_tell": 3}, "on_each_pair's_order": {"agree": 0, "disagree": 0, "too_close_to_tell": 3}, "mean_difference": -175.0, "mean_absolute_difference_as_percent_of_the_mean_size": 100.0, "mean_absolute_difference_in_changes_between_members_as_percent_of_their_mean_size": 100.0}}}]}